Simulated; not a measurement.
{"series": "Selective deposition: Ru(EtCp)₂ [bis(ethylcyclopentadienyl)ruthenium] on a layer of SiMe₃Cl [chlorotrimethylsilane] on each surface", "what_changes": "the surface", "about": "These values are gathered from the members' own records, and the series may have further members that aren't given here. A pair of members is compared in the methods that have both. The methods disagree on it if two put it in opposite orders, each by more than any stated margin, and it's otherwise too close to tell if one is within that margin. Signs are counted likewise. A percentage is null where the mean size is within the margin. Agreement between methods doesn't show that they're right.", "quantities": [{"quantity": "the whole precursor's adsorption energy on the full layer, in eV", "methods_and_checks": ["Plane-wave PAW DFT on slabs in the DFT code. Learned potentials proposed the structures, r²SCAN+rVV10 converged them, and any other method is a single point on those. Energies have no zero-point terms. Each member has the fastest of its searched reactions, by transition-state theory at 250 °C and 10 Pa, so the sort can change along the series. A product can fall back until its by-product leaves, or until a further step uses it up, which is assumed to take a second. An H atom that splits off an arriving molecule on a metal is assumed not to return. The layer is one packing in a small periodic cell, on an ideal slab, and a missing molecule repeats in every cell. A real layer has a range of gaps, and boundaries and dirt, and can spread aside to make room. A co-reactant can also change it, as by hydrolysing a silane's remaining ligands. So these numbers don't say whether a real film grows. No barrier in a layer has been checked against a measurement. Forty cases on layers were searched again, from another seed and with twice the effort. In r²SCAN+rVV10, 76 bound states moved by 0.06 eV on average (5% of the binding), and three were lower by 0.2 to 0.9 eV. 126 reactions' tops moved by 0.15 eV (13% of their mean distance from the gas's level): 12 were lower by 0.2 to 1.3 eV, and 14 higher by 0.2 to 1.0. So the fastest rate at 250 °C moved over a hundredfold on 17 of 75 faces. Both searches share their potentials and their rules for sites, and can miss the same path. These are calculated steps on ideal slabs, and no forecast of whether or where a film grows, even where the methods agree. A rule that we built on such steps called 22 of 50 published cases of selective deposition rightly (44%), where always saying “no selectivity” gets 25."], "members": [{"member": "bare Ru(0001)", "r²SCAN+rVV10": -0.66, "rev-vdW-DF2": -0.58, "optB88-vdW": -0.8}, {"member": "bare TiN(100)", "r²SCAN+rVV10": -0.78, "rev-vdW-DF2": -0.71, "optB88-vdW": -1.0}], "agreement": {"margin": 0.1, "all methods": {"on_each_member's_sign": {"agree": 2, "disagree": 0}, "on_each_pair's_order": {"agree": 1, "disagree": 0}}, "rev-vdW-DF2 against r²SCAN+rVV10": {"on_each_member's_sign": {"agree": 2, "disagree": 0}, "on_each_pair's_order": {"agree": 1, "disagree": 0}, "mean_difference": 0.075, "mean_absolute_difference_as_percent_of_the_mean_size": 10.4, "mean_absolute_difference_in_changes_between_members_as_percent_of_their_mean_size": 8.3}, "optB88-vdW against r²SCAN+rVV10": {"on_each_member's_sign": {"agree": 2, "disagree": 0}, "on_each_pair's_order": {"agree": 1, "disagree": 0}, "mean_difference": -0.18, "mean_absolute_difference_as_percent_of_the_mean_size": 25.0, "mean_absolute_difference_in_changes_between_members_as_percent_of_their_mean_size": 66.7}}}, {"quantity": "the whole precursor's adsorption energy on the layer with one molecule missing, in eV", "methods_and_checks": ["Plane-wave PAW DFT on slabs in the DFT code. Learned potentials proposed the structures, r²SCAN+rVV10 converged them, and any other method is a single point on those. Energies have no zero-point terms. Each member has the fastest of its searched reactions, by transition-state theory at 250 °C and 10 Pa, so the sort can change along the series. A product can fall back until its by-product leaves, or until a further step uses it up, which is assumed to take a second. An H atom that splits off an arriving molecule on a metal is assumed not to return. The layer is one packing in a small periodic cell, on an ideal slab, and a missing molecule repeats in every cell. A real layer has a range of gaps, and boundaries and dirt, and can spread aside to make room. A co-reactant can also change it, as by hydrolysing a silane's remaining ligands. So these numbers don't say whether a real film grows. No barrier in a layer has been checked against a measurement. Forty cases on layers were searched again, from another seed and with twice the effort. In r²SCAN+rVV10, 76 bound states moved by 0.06 eV on average (5% of the binding), and three were lower by 0.2 to 0.9 eV. 126 reactions' tops moved by 0.15 eV (13% of their mean distance from the gas's level): 12 were lower by 0.2 to 1.3 eV, and 14 higher by 0.2 to 1.0. So the fastest rate at 250 °C moved over a hundredfold on 17 of 75 faces. Both searches share their potentials and their rules for sites, and can miss the same path. These are calculated steps on ideal slabs, and no forecast of whether or where a film grows, even where the methods agree. A rule that we built on such steps called 22 of 50 published cases of selective deposition rightly (44%), where always saying “no selectivity” gets 25."], "members": [{"member": "bare Ru(0001)", "note": "The full layer's own pose binds less well without the missing molecule.", "r²SCAN+rVV10": -0.49, "rev-vdW-DF2": -0.29, "optB88-vdW": -0.65}, {"member": "bare TiN(100)", "r²SCAN+rVV10": -1.6, "rev-vdW-DF2": -1.35, "optB88-vdW": -1.69}], "agreement": {"margin": 0.1, "all methods": {"on_each_member's_sign": {"agree": 2, "disagree": 0}, "on_each_pair's_order": {"agree": 1, "disagree": 0}}, "rev-vdW-DF2 against r²SCAN+rVV10": {"on_each_member's_sign": {"agree": 2, "disagree": 0}, "on_each_pair's_order": {"agree": 1, "disagree": 0}, "mean_difference": 0.225, "mean_absolute_difference_as_percent_of_the_mean_size": 21.5, "mean_absolute_difference_in_changes_between_members_as_percent_of_their_mean_size": 4.5}, "optB88-vdW against r²SCAN+rVV10": {"on_each_member's_sign": {"agree": 2, "disagree": 0}, "on_each_pair's_order": {"agree": 1, "disagree": 0}, "mean_difference": -0.125, "mean_absolute_difference_as_percent_of_the_mean_size": 12.0, "mean_absolute_difference_in_changes_between_members_as_percent_of_their_mean_size": 6.3}}}]}